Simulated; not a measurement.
{"formula": "LiSr3PtO6", "space_group": "R-3c", "property": "magnetic ground state among collinear orders", "method": {"name": "r²SCAN", "program": "dft", "known_error": "On oxides and halides that come out as metals without a U in our tests, it told rightly whether a magnet has a net moment or is an antiferromagnet in 25 of 44, and gave moments to 32 of 38 that have no magnetic order. Its competing phases and elements may have used any of our builds. Put on one zero, their energies agreed within 0.13 meV per atom in nine of ten, but about one magnetic run in fifty ended in another state."}, "notes": ["The moments are spins alone, and a site's is that within a sphere whose radius is about 0.4 of its atom's shortest bond.", "The values with spin–orbit coupling rest on a further run, with no atom moved and the spins started along c. All the others leave it out.", "Without a U, r²SCAN can turn an insulating oxide or halide with moments into a metal.", "The magnetic orders were compared without spin–orbit coupling, which is strong on Pt, and can change which is lowest.", "r²SCAN can give a metal moments that are too large, or that the real one lacks, and can choose the wrong order."], "caution": "Some of these results are doubtful; see the notes after them.", "values": {"magnetic_order": "ferromagnetic", "kind_of_order_is_decided_in_this_method": true, "net_moment_μB_per_formula_unit": 1.0, "magnetisation_T": 0.078, "site_moments_μB": {"Pt": 0.32, "O": 0.09}, "spin_polarisation_at_fermi_level_percent": -95, "whole_band_gap_of_the_insulating_spin_eV": 3.26, "with_spin_orbit": {"sizes_of_spin_moments_μB": {"Pt": 0.19}, "net_spin_moment_μB_per_formula_unit": 0.56}, "without_it_on_the_same_k_points": {"sizes_of_spin_moments_μB": {"Pt": 0.32}, "net_spin_moment_μB_per_formula_unit": 1.0}, "list_of_orders": [{"order": "parallel spins", "energy_meV_per_magnetic_atom": 0}, {"order": "spins opposed in none of the Pt–Pt pairs at 5.58 Å, 1/3 at 5.86 Å and 1/3 at 6.69 Å", "energy_meV_per_magnetic_atom": 11.5}, {"order": "spins opposed in half of the Pt–Pt pairs at 5.58 Å, half at 5.86 Å and 1/3 at 6.69 Å", "energy_meV_per_magnetic_atom": 18.1}, {"order": "spins opposed in none of the Pt–Pt pairs at 5.58 Å, 2/3 at 5.86 Å and 2/3 at 6.69 Å", "energy_meV_per_magnetic_atom": 18.7}, {"order": "spins opposed in all of the Pt–Pt pairs at 5.58 Å, 1/3 at 5.86 Å and 2/3 at 6.69 Å (0.2 μB on Pt)", "energy_meV_per_magnetic_atom": 25}]}, "structure": {"cell": {"a": 9.626, "c": 11.153}, "sites": [["Li", "6a", 0, 0, 0.25], ["Sr", "18e", 0.36, 0, 0.25], ["Pt", "6b", 0, 0, 0], ["O", "36f", 0.0215, 0.1756, 0.3932]], "relaxed_in": "r²SCAN", "starting_structure": "a guess, made by putting other elements into another crystal's structure, and relaxing or resizing it with learned potentials"}, "ground_state": {"method": "r²SCAN", "program": "dft", "energy_above_hull_meV_per_atom": 0}, "notes_on_the_results": {"notes": ["By their coarse meshes of k-points, the list's energies can be several meV off.", "The polarisation is averaged over about 0.1 eV, and is negative since it favours the minority spin.", "This is the lowest state found from ten collinear starts. The list's distances and energies, per Pt, are from rougher runs with fewer k-points, on the structure relaxed from parallel spins. With the two compared states relaxed and with the full k-points, the best other state of short period (spins opposed in none of the pairs at 5.58 Å, 2/3 at 5.86 Å and 2/3 at 6.69 Å) lies 14.2 meV per Pt higher. An order that turns over less often, as with two layers up and two down, or unevenly, as with one spin in four, lies closer to parallel spins, at +9.5 meV per Pt with the full k-points, but isn't counted as the best other state. The list leaves out further states, from +18.7 up.", "The Pt ions lie on a symmetry axis and, by a rough count from the net moment, may have their d level partly filled. Uniform strains that split it led to no clearly lower state, but no run started from a Jahn–Teller distortion that alternates from ion to ion. So r²SCAN could have missed a gap that needs such a distortion, or an order of the orbitals or charges.", "The ground state's Fermi level lies about 0.3 eV below a gap of about 2.9 eV, with 2 holes between them for every 22 atoms. It is a half-metal, with its gap in the majority spin. The polarisation's average reaches an edge of that gap, so the polarisation isn't a half-metal's 100% in the other spin, and the crystal may only be near one."]}}